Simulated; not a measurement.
{"property": "binding of a point defect to a dislocation", "host": "W", "host_structure": "bcc", "dislocation": "1/2⟨111⟩ screw dislocation", "burgers_vector": "1/2⟨111⟩, 2.73 Å long", "line": "⟨111⟩", "defect": "In in place of W", "series": ["Substitutes for W, and its vacancy, at the 1/2⟨111⟩ screw dislocation in W, by defect", "In in place of W at the dislocations of W, by dislocation", "Substitutional In at the 1/2⟨111⟩ screw dislocation in bcc elements, by host"], "definition": "The defect's energy in the perfect crystal less that at its best place found at the core, each over the same cell without it, so that a positive value means attraction. The defect is defined by the atoms added and removed, and may take any shape.", "cell": "A periodic cell of 693 atoms, 8.2 Å long along the line, has two straight dislocations of opposite sign. Each lies 24 Å from the nearest other, and the cell was strained to cancel its mean normal stresses across the line, which leaves shear stresses of up to 0.2 GPa. One dislocation takes the defect.", "method": "Plane-wave PAW DFT in our DFT code, at 0 K, with no vibrations or spin–orbit coupling. Every run has a cutoff of 330 eV (the middle of its fade, and below the program's default for many elements), with our DFT code's larger frozen core for W, and Gaussian smearing of 0.25 eV. PBEsol relaxed the structures, at its own lattice. The values in r²SCAN and RPBE are single points on those, scaled to each one's own volume. Each supercell's energy follows our DFT code's search for lower electronic states, magnetic ones included. The reference is a perfect supercell of 216 atoms with the same length along the line. Forces are under 0.02 eV/Å, with the atoms over 11 Å across the line from the defect held, on a 1×1×2 k-mesh that is shifted by a quarter step. Half-shifted meshes of 2×2×8 and 3×3×8 in the two cells, run from the same moments with no new search, change PBEsol's binding by -0.02 eV, which is added to each method's value. They also decide between places within 0.08 eV.", "search": "At the core the learned potential PET-MAD made 22 relaxations, from unlike sites and from random leaps. DFT relaxed 4 structures: the lowest of those and some sites picked for their strain or bonding. The perfect crystal was searched likewise, with 1 in DFT.", "known_errors": "This kind of calculation narrowly missed its check against measurements. r²SCAN gave 9 of 13 bindings within a factor of 1.5 (median error 18%), while H in Al, N in Fe, O in Ta and Ag in Al were 36 to 70% too weak. Differences between like cases had 13 of 16 signs right, but a median error of 53%, where 50% was allowed. That covers only the hosts Al, Fe, Ni, Cu, Ag, Ta and W. In a test with embedded-atom potentials, this cell bound a vacancy 0% more strongly in W and 6% more strongly in Fe than a cell over twice as wide. In 5 DFT repeats, a line at least half as long again changed the binding by 0.015 eV (3%) on average. In 11 random cases, a search twice as wide and from another seed changed none by over 0.03 eV (3%). On nine bindings in Al, Cu, Mo and W, eight of them in smaller cells, r²SCAN in VASP differed by 0.012 eV (2%) on average, and by at most 0.035 eV (9%). On 27 in Al, Nb and Ta it differed by 0.029 eV (4%) on average, and most for Fe, whose moments differed too: by 0.12 eV (14%) in Ta, and by 0.23 eV in Nb, where our DFT code found no binding. In 58 tests of r²SCAN, PBEsol and RPBE on small cells, these settings gave forces within 0.5% of those at 600 eV with the default cores.", "binding_energy_eV": {"PBEsol": 0.75, "r²SCAN": 0.8, "RPBE": 0.74}, "agreement": "All find attraction. They span 0.06 eV, or 8% of their mean size.", "by_place": {"about": "PBEsol's binding at each unlike place that it relaxed, on the relaxations' mesh, plus the finer meshes' change of the best place's binding. So the other rows can be 0.1 eV off.", "columns": ["x from the core's middle (Å)", "y", "the clean site's volume (% over the crystal's)", "nearest atoms", "binding (eV)"], "rows": [[0.0, 1.5, 3.4, "12 W at 2.72–3.25 Å", 0.75], [2.6, 1.5, 1.4, "12 W at 2.73–3.19 Å", 0.5], [-14.2, -9.7, 0.1, "14 W at 2.79–3.16 Å", 0.04], [-12.9, -12.0, 0.1, "14 W at 2.79–3.15 Å", 0.04, "between the dislocations"]]}, "structures_in_PBEsol": {"about": "Of the main states. Atoms are given in Å from the guest, with z along the line, and at the core y normal to {110}. The crystal's nearest neighbours are 2.73 Å apart. A Löwdin charge depends on its basis, and suits only a comparison of the two places.", "clean_core": {"atoms_unlike_the_crystal's_by_common_neighbour_analysis_in_2.73_ang_of_line": {"other": 3}}, "at_the_core": {"ang_from_the_core's_middle": 1.5, "clean_site's_Voronoi_volume_percent_over_the_crystal's": 3.4, "nearest_atoms": "12 W at 2.72–3.25 Å", "ang_off_its_site": 0.02, "host_atoms_that_moved_over_0.3_bonds": 0, "Lowdin_charge_e": -0.76, "moment_added_to_the_cell_muB": 0.0, "atoms": ["In 0.00 0.00 0.00", "W 2.69 -0.02 0.39", "W -2.69 -0.02 -0.38", "W 1.33 -2.30 0.90", "W -1.33 -2.30 -0.89", "W 0.06 0.00 -2.82", "W -0.06 0.00 2.82", "W 1.35 2.23 -1.12", "W -1.35 2.23 1.12", "W -1.29 2.19 -1.63", "W 1.29 2.20 1.63", "W 1.33 -2.30 -1.86", "W -1.32 -2.31 1.87", "W 2.67 -0.03 -2.34", "W -2.67 -0.03 2.35", "W -2.63 -0.03 -3.12", "W 2.63 -0.03 3.13"]}, "in_the_perfect_crystal": {"nearest_atoms": "14 W at 2.79–3.14 Å", "ang_off_its_site": 0.0, "host_atoms_that_moved_over_0.3_bonds": 0, "Lowdin_charge_e": -0.75, "moment_added_to_the_cell_muB": 0.0, "atoms": ["In 0.00 0.00 0.00", "W 0.00 0.00 -2.79", "W 0.00 0.00 2.79", "W -2.64 0.00 -0.93", "W 2.64 0.00 0.93", "W -1.32 -2.28 0.93", "W 1.32 -2.29 -0.93", "W 1.32 2.28 -0.93", "W -1.32 2.29 0.93", "W -1.28 2.22 -1.81", "W 1.28 -2.22 1.81", "W -1.28 -2.22 -1.81", "W 2.56 0.00 -1.81", "W -2.56 0.00 1.81", "W 1.28 2.22 1.81"]}}, "run_times": ["PBEsol relaxation of the host alone in the dipole's cell, with a search for lower electronic states, in our DFT code (693 atoms): 180 s on one H200.", "a search of a defect's sites and shapes, with the learned potential PET-MAD, 2 runs (216 to 693 atoms): 58 to 115 s each on 16 vCPUs (AMD EPYC, Intel Xeon).", "PBEsol relaxation of the defect in the dipole's cell, with a search for lower electronic states, in our DFT code, 4 runs (693 atoms): 175 to 188 s each on one H200.", "PBEsol single point of the host alone in the dipole's cell, on a finer mesh, in our DFT code (693 atoms): 131 s on one H100.", "PBEsol single point of the defect in the dipole's cell, on a finer mesh, in our DFT code (693 atoms): 114 s on one H200.", "r²SCAN single point of the defect in the dipole's cell, with a search for lower electronic states, in our DFT code (693 atoms): 252 s on one H200.", "r²SCAN single point of the host alone in the dipole's cell, with a search for lower electronic states, in our DFT code (693 atoms): 254 s on one H200.", "RPBE single point of the defect in the dipole's cell, with a search for lower electronic states, in our DFT code (693 atoms): 142 s on one H200.", "RPBE single point of the host alone in the dipole's cell, with a search for lower electronic states, in our DFT code (693 atoms): 140 s on one H200.", "PBEsol relaxation of the host alone in the perfect supercell, with a search for lower electronic states, in our DFT code (216 atoms): 1,036 s on 8 vCPUs (AMD EPYC).", "PBEsol relaxation of the defect in the perfect supercell, with a search for lower electronic states, in our DFT code (216 atoms): 1,490 s on 8 vCPUs (AMD EPYC).", "PBEsol single point of the host alone in the perfect supercell, on a finer mesh, in our DFT code (216 atoms): 25 s on one H200.", "PBEsol single point of the defect in the perfect supercell, on a finer mesh, in our DFT code (216 atoms): 26 s on one H200.", "r²SCAN single point of the defect in the perfect supercell, with a search for lower electronic states, in our DFT code (216 atoms): 2,367 s on 8 vCPUs (AMD EPYC).", "r²SCAN single point of the host alone in the perfect supercell, with a search for lower electronic states, in our DFT code (216 atoms): 1,299 s on 8 vCPUs (AMD EPYC).", "RPBE single point of the defect in the perfect supercell, with a search for lower electronic states, in our DFT code (216 atoms): 1,571 s on 8 vCPUs (AMD EPYC).", "RPBE single point of the host alone in the perfect supercell, with a search for lower electronic states, in our DFT code (216 atoms): 767 s on 8 vCPUs (AMD EPYC)."]}